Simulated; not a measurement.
{"formula": "Fr3Cu3Sb2", "space_group": "R-3m", "property": "effective masses", "method": {"name": "r²SCAN+rVV10 without spin–orbit coupling or phonons, as the bare bands' conductivity masses, averaged over each edge's carriers at 300 K", "program": "The DFT code and BoltzTraP2 26.3.1", "known_error": "In our tests against HSE06 with spin–orbit coupling, r²SCAN's mean masses were 8% off for the electrons of 12 semiconductors and 13% off for the holes of nine, which were mostly too light."}, "notes": ["A carrier's mass is the harmonic mean over directions.", "The distance to the next band is the least at one k-point, among the states within 0.1 eV of the edge.", "Coordinates of k are in the reciprocal axes of the conventional cell.", "The remaining notes are on the crystal's structure and ground state.", "Nearly all the compounds of Fr from which the hull is built are copies of like elements' compounds, so a missing competing phase is likelier than usual.", "The gap in r²SCAN+rVV10 is typically 20 to 30% too narrow, by our tests."], "caution": "The crystal's structure or ground state is in some doubt; see the notes after the results.", "structure": {"cell": {"a": 6.64, "c": 22.201}, "sites": [["Fr", "3a", 0, 0, 0], ["Fr", "6c", 0, 0, 0.4133], ["Cu", "9d", 0.5, 0, 0.5], ["Sb", "6c", 0, 0, 0.2389]], "relaxed_in": "r²SCAN+rVV10", "starting_structure": "a guess, made by putting other elements into a known structure and scaling its cell"}, "values": {"electron_mass_mₑ": 0.36, "electron_masses_by_direction_mₑ": {"in the ab plane": 0.4, "along c": 0.31}, "electron_density_of_states_mass_mₑ": 0.73, "effective_density_of_conduction_states_at_300_K_per_cm3": 1.6e+19, "conduction_bottom_at": "zone-boundary point k = (0, 0.5, 1)", "distance_to_the_next_conduction_band_eV": 0.63, "hole_mass_mₑ": 0.92, "hole_masses_by_direction_mₑ": {"in the ab plane": 1.1, "along c": 0.71}, "hole_density_of_states_mass_mₑ": 3.3, "effective_density_of_valence_states_at_300_K_per_cm3": 1.5e+20, "valence_top_at": "zone-boundary point k = (0, 0.5, 1)", "distance_to_the_next_valence_band_eV": 0.06}, "ground_state": {"method": "r²SCAN+rVV10", "program": "dft", "energy_above_hull_meV_per_atom": 112, "magnetic_order": "none"}, "notes_on_the_results": {"notes": ["The remaining notes are on the crystal's structure and ground state.", "The crystal's relaxation moved far from the starting structure."]}, "run_times": {"this_property": ["r²SCAN+rVV10 single point with band energies, 2 runs (8 atoms, 36 k-points): 61 s (bands at 1 k-point) and 65 s (bands at 28 k-points) on 4 vCPUs (Intel Xeon).", "r²SCAN+rVV10 single point with band energies, 5 runs (8 atoms, 36 k-points): from 29 s (bands at 203 k-points) to 58 s (bands at 320 k-points) on 16 vCPUs (Intel Xeon), summing to 3.5 min.", "BoltzTraP2, band interpolation and Boltzmann transport (8 atoms, 6 bands, 618 irreducible k-points): 15 s on 4 vCPUs (AMD EPYC).", "Together these used 66 vCPU-minutes."]}}